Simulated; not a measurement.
{"series": "Adsorption of water and the alcohols, ROH, on fluorinated rutile TiO₂(110), with 5.2 terminal F and 5.2 bridging F per nm²", "what_changes": "the group R", "about": "These values are gathered from the members' own records, and the series may have further members that aren't given here. A pair of members is compared in the methods that have both. The methods disagree on it if two put it in opposite orders, each by more than any stated margin, and it's otherwise too close to tell if one is within that margin. Signs are counted likewise. A percentage is null where the mean size is within the margin. Agreement between methods doesn't show that they're right.", "quantities": [{"quantity": "adsorption energy, in eV", "methods_and_checks": ["Plane-wave PAW DFT, with one adsorbate in a periodic slab's cell. A learned potential proposed the poses, r²SCAN+rVV10 relaxed the best, and the other functionals took its lowest structure, which they relaxed again on metals and left as it was elsewhere, so another form may be lower in them. Each value is for the lowest structure found in which the adsorbate stays whole, counted from the clean slab and the free adsorbate, and is negative for binding. A member that reacted in every start, or in effect in its lowest structure, is missing. Reactions weren't searched for and no barrier was calculated, so a member with no remark on a lower product may be only metastable too. Members can also differ in their cell, as each one's coverage shows, and unlike surfaces in their slab's thickness and in how fully they're ended."], "members": [{"member": "H2O", "note": "0.9 per nm²; O bonded to the surface's Ti at 2.19 Å, hydrogen-bonded; counted from a metastable form of the clean slab; its class is unchecked against measurements", "r²SCAN+rVV10": -0.57, "rev-vdW-DF2": -0.4, "RPBE-D3": -0.23, "HSE06-D3": -0.43, "ωB97M-V": -0.48}, {"member": "MeOH", "note": "0.9 per nm²; O bonded to the surface's Ti at 2.18 Å, hydrogen-bonded; counted from a metastable form of the clean slab; its class is unchecked against measurements", "r²SCAN+rVV10": -0.6, "rev-vdW-DF2": -0.45, "RPBE-D3": -0.25, "HSE06-D3": -0.48, "ωB97M-V": -0.53}, {"member": "EtOH", "note": "0.9 per nm²; O bonded to the surface's Ti at 2.20 Å, hydrogen-bonded; counted from a metastable form of the clean slab; its class is unchecked against measurements", "r²SCAN+rVV10": -0.68, "rev-vdW-DF2": -0.49, "RPBE-D3": -0.34, "HSE06-D3": -0.55, "ωB97M-V": -0.6}, {"member": "iPrOH", "note": "0.9 per nm²; O bonded to the surface's Ti at 2.18 Å, hydrogen-bonded; counted from a metastable form of the clean slab; its class is unchecked against measurements", "r²SCAN+rVV10": -0.74, "rev-vdW-DF2": -0.55, "RPBE-D3": -0.4, "HSE06-D3": -0.63, "ωB97M-V": -0.67}], "agreement": {"margin": 0.05, "all methods": {"on_each_member's_sign": {"agree": 4, "disagree": 0}, "on_each_pair's_order": {"agree": 4, "disagree": 0, "too_close_to_tell": 2}}, "rev-vdW-DF2 against r²SCAN+rVV10": {"on_each_member's_sign": {"agree": 4, "disagree": 0}, "on_each_pair's_order": {"agree": 4, "disagree": 0, "too_close_to_tell": 2}, "mean_difference": 0.175, "mean_absolute_difference_as_percent_of_the_mean_size": 27.0, "mean_absolute_difference_in_changes_between_members_as_percent_of_their_mean_size": 23.7}, "RPBE-D3 against r²SCAN+rVV10": {"on_each_member's_sign": {"agree": 4, "disagree": 0}, "on_each_pair's_order": {"agree": 5, "disagree": 0, "too_close_to_tell": 1}, "mean_difference": 0.342, "mean_absolute_difference_as_percent_of_the_mean_size": 52.9, "mean_absolute_difference_in_changes_between_members_as_percent_of_their_mean_size": 5.1}, "HSE06-D3 against r²SCAN+rVV10": {"on_each_member's_sign": {"agree": 4, "disagree": 0}, "on_each_pair's_order": {"agree": 5, "disagree": 0, "too_close_to_tell": 1}, "mean_difference": 0.125, "mean_absolute_difference_as_percent_of_the_mean_size": 19.3, "mean_absolute_difference_in_changes_between_members_as_percent_of_their_mean_size": 16.9}, "ωB97M-V against r²SCAN+rVV10": {"on_each_member's_sign": {"agree": 4, "disagree": 0}, "on_each_pair's_order": {"agree": 5, "disagree": 0, "too_close_to_tell": 1}, "mean_difference": 0.0775, "mean_absolute_difference_as_percent_of_the_mean_size": 12.0, "mean_absolute_difference_in_changes_between_members_as_percent_of_their_mean_size": 11.9}}}]}